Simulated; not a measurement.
{"formula": "FrCmTe4", "space_group": "P4/nbm", "property": "orbital make-up of the electronic states", "method": {"name": "r²SCAN+rVV10, with Löwdin's projections of the states", "program": "our DFT code", "known_error": "In our tests on 61 crystals, our DFT code and VASP agreed within 0.05 eV on a centre and 1 point on a share nine times in ten, but another choice of orbitals often changes a share by 10 to 60% of itself, and typically moves a centre by 0.1 eV, or by 0.3 for an early metal's d and 0.7 for a metal's p."}, "notes": ["Our DFT code projects the states on free atoms' orbitals, made orthogonal by Löwdin's method, and our own script averages over energy, so counts and shares are approximate.", "A shell's centre is the mean energy of the middle 80% of its filled states, over all its element's atoms, and its marks are the means around their 10% and 90% points. Its count includes its share of the bonds, so a formally empty shell has one too.", "Energies are from the valence-band top, and states are counted down to −12 eV, or −17 for Cm 6d, Te 5s and Te 5p. A shell may have gaps between its marks, so its centre is a mean and needn't be a level. Weight in a distant band can pull a mark far out, and the centre too.", "In reality the 5f states of Cm are much changed by spin–orbit coupling and by correlation, which are left out, so their figures are only a rough guide.", "The shares of the highest filled and the lowest empty state are means over any states that are degenerate with them. Those within 0.3 eV can differ, since a flatter band nearby can outweigh that state.", "The rest of the states lies in shells that aren't named, such as most elements' outer s, or in no orbital, as between the atoms. Most metals' empty p shells aren't projected on, so their neighbours' counts and shares take in part of that weight.", "The d shell of Cm is wide enough to take in part of the neighbours' states, so its weight in the filled states can be too high.", "These states are calculated without spin–orbit coupling, which would split Te 5p.", "The remaining notes are on the crystal's structure and ground state.", "Nearly all the compounds of Cm and Fr from which the hull is built are copies of like elements' compounds, so a missing competing phase is likelier than usual.", "Without spin–orbit coupling, a narrow gap in r²SCAN+rVV10 of a compound of Sb, Te, Hg or Tl can be too wide as well as too narrow.", "r²SCAN+rVV10 can choose the wrong magnetic order, or give one to a crystal that really has none."], "caution": "The crystal's structure or ground state is in some doubt; see the notes after the results.", "values": {"filled_shells": {"Cm 6d": {"electrons_per_atom": 2.1, "centre_eV": null, "lower_mark_eV": null, "upper_mark_eV": -1.2}, "Cm 5f": {"electrons_per_atom": 7.1, "centre_eV": -3.78, "lower_mark_eV": -3.9, "upper_mark_eV": -3.4}, "Te 5s": {"electrons_per_atom": 1.8, "centre_eV": -11.26, "lower_mark_eV": -12.6, "upper_mark_eV": -8.8}, "Te 5p": {"electrons_per_atom": 4.4, "centre_eV": -2.76, "lower_mark_eV": -5.1, "upper_mark_eV": -1.2}}, "shares_within_0.3_eV_of_the_valence_band_top_percent": {"Te 5p": 75, "Cm 5f": 12, "Cm 6d": 11, "the rest": 1}, "shares_within_0.3_eV_of_the_conduction_band_bottom_percent": {"Te 5p": 60, "Cm 6d": 16, "Cm 5f": 10, "Te 5s": 7, "the rest": 7}, "shares_of_the_highest_filled_state_percent": {"Te 5p": 72, "Cm 5f": 16, "Cm 6d": 11, "the rest": 1}, "shares_of_the_lowest_empty_state_percent": {"Te 5p": 52, "Cm 6d": 25, "Te 5s": 11, "Cm 5f": 4, "the rest": 8}}, "structure": {"origin_choice": 2, "cell": {"a": 6.912, "c": 9.616}, "sites": [["Fr", "2a", 0.25, 0.25, 0], ["Cm", "2b", 0.25, 0.25, 0.5], ["Te", "8m", 0.1069, 0.8931, 0.3075]], "relaxed_in": "r²SCAN+rVV10", "starting_structure": "a guess, made by putting other elements into another crystal's structure, with its cell estimated from like compounds, by learned potentials and a fit to DFT's volumes"}, "ground_state": {"method": "r²SCAN+rVV10", "program": "our DFT code", "energy_above_hull_meV_per_atom": 0, "magnetic_order": "antiferromagnetic"}, "notes_on_the_results": {"notes": ["Part of Cm 6d lies far down, among the s bands, which pull its lower mark down to −11.1 eV, and can pull its centre too, which comes out at −3.60 eV, so neither is given as a value.", "The remaining notes are on the crystal's structure and ground state.", "The ground state's band edges weren't searched for again with spin–orbit coupling, so its gap with that may be too wide."]}, "run_times": {"this_property": ["Our DFT code, r²SCAN+rVV10 single point with density of states (24 atoms, 3×3×3 k-mesh, 6×6×6 k-mesh for the density of states, spin-polarised): 6.0 min on 16 vCPUs (Intel Xeon)."]}}